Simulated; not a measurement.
{"material": "I-42d CdGeAs₂(110) on R-3m RbSmSe₂(10-11)", "family": "junctions of semiconductors and insulators", "design": {"substrate": "RbSmSe2", "film": "CdGeAs2", "fit": 1}, "method": "One abrupt interface between two stoichiometric slabs in vacuum, at 0 K, with the film strained to the substrate. Indices are on the axes of each space group's standard setting. Each crystal was relaxed beforehand in r²SCAN+rVV10 in VASP. The learned potential PET-MAD ranked its faces and endings, and with D3 chose the arrangement, and but for magnetic metals and some other magnets set the film's thinning and inner displacements and each slab's far face, which DFT holds as they are. r²SCAN+rVV10 in our DFT code (PAW, 480 eV, dipole correction) relaxed up to 6 Å on each side of the interface, and the same atoms of each slab alone, for up to three pairs of endings. The values are those of the pair with the highest work of separation less the cost of its two cuts, which is the potential's less what the bare slabs gain in DFT. Band edges are those of the unstrained bulk crystals in HSE06, plus any spin–orbit shift from r²SCAN in VASP, lined up by the atoms' potentials in each slab's middle, and followed to the interface along any field there.", "check_against_measurements": {"summary": "The valence offsets were compared with published measurements on 103 pairs, whatever face was measured, and the conduction offsets on 40, many of them derived from measured gaps. They were 0.91 and 0.93 eV off (root mean square). Half of the valence offsets were within 0.38 eV, but 19 missed by over 1 eV, and the worst by 3.9 eV. Sorted afterwards, those with a face that is said to be made neutral by a partly filled plane, or with a warning of a field, did no better than predicting no change, and those with a gap of over 6 eV were about 1.2 eV off. The work and the dipole are unchecked. About a fifth of the library was added after this comparison: most of its magnets, ordered alloys and semimetals, every crystal of over 24 atoms, and those with Pr, Nd or a noble gas.", "properties": {"valence offset": {"bar": "missed, with a mean error in a change of 0.92 eV, against a bar of 0.35 and 1.76 for predicting no change", "least_change_taken_as_resolved": "0.95 eV"}, "conduction offset": {"bar": "missed, with a mean error in a change of 0.70 eV, against a bar of 0.35 and 1.42 for predicting no change", "least_change_taken_as_resolved": "0.95 eV"}}}, "known_limit": "Where our DFT code holds a lanthanide's 4f shell in the core, it uses pslibrary's PAW files with an added f projector. That projector was set by agreement with VASP, so a repeat in VASP isn't wholly independent. Our DFT code often warns that a k-mesh, which is shifted off Γ, lacks the crystal's symmetry. For 107 bulk crystals with that warning, the HSE06 gaps were within 0.1 eV of VASP's. Its effect on the slabs is untested.", "warnings": ["The 4f electrons of Sm are held in the core, as for a trivalent atom, by pslibrary's PAW files with an added f projector that was set by agreement with VASP.", "Nothing tests how far the two crystals would react in time, or whether this interface could be grown. Other faces, endings or oxygen contents can give very different values."], "caution": "Some of these results are doubtful; see the notes after them.", "substrate": {"formula": "RbSmSe2", "space_group": "R-3m", "lattice_lengths_A": [4.289, 4.289, 23.726], "face": "(10-11)", "cells_in_the_ending": 2, "outer_planes_before_relaxing": "Rb, Se₂ at 0.9 Å, Sm₂ at 1.8 Å, Se₂ at 2.8 Å", "on_the_relaxed_bare_face": "each element's outermost atom lies at a depth of 0.0 Å for Rb, 1.0 Å for Se and 2.1 Å for Sm", "hse06_gap_eV": 2.51, "r2scan_rvv10_gap_without_spin_orbit_coupling_eV": 2.19, "spin_orbit_coupling_included": true, "bare_ionisation_energy_eV": 4.6, "bare_electron_affinity_eV": 2.09}, "film": {"formula": "CdGeAs2", "space_group": "I-42d", "lattice_lengths_A": [5.96, 5.96, 11.266], "face": "(110)", "cells_in_the_ending": 1, "outer_planes_before_relaxing": "CdGeAs₂, CdGeAs₂ at 2.2 Å", "on_the_relaxed_bare_face": "each element's outermost atom lies at a depth of 0.0 Å for As, 0.9 Å for Cd and 1.0 Å for Ge", "note": "The lattice lengths are the unstrained crystal's, and the bare levels the strained film's.", "hse06_gap_eV": 0.45, "r2scan_rvv10_gap_without_spin_orbit_coupling_eV": 0.15, "spin_orbit_coupling_included": true, "bare_ionisation_energy_eV": 5.04, "bare_electron_affinity_eV": 4.59}, "fit": "3 cells of CdGeAs₂(110) on 4 of RbSmSe₂(10-11), with [1-10] along [01-1-1], in 137.3 Å² and 212 atoms; the film is strained by −0.9% and −2.7% in the plane and +1.5% along its normal", "values": {"valence_offset_eV": 0.94, "conduction_offset_eV": -1.12, "work_of_separation_J_per_m2": 0.33, "shortest_distance_across_A": 2.44, "interface_dipole_eV": 1.38, "alignment": "straddling (type I), with the lower conduction edge in CdGeAs₂ and the higher valence edge in CdGeAs₂"}, "standard_errors": {}, "definitions": {"valence_offset_eV": "The film's valence edge less the substrate's.", "conduction_offset_eV": "The film's conduction edge less the substrate's.", "work_of_separation_J_per_m2": "The energy to part the interface into two relaxed slabs, with the film still strained.", "shortest_distance_across_A": "The shortest distance between an atom of the substrate and one of the film.", "interface_dipole_eV": "How far joining raises the film's levels against the substrate's, from where a common vacuum level puts them."}, "search": ["the learned potential PET-MAD, with D3's dispersion, relaxed 32 placings, and has a work of separation of 0.37 J/m² for this one", "RbSmSe₂(10-11) is made neutral by a partly filled outer plane, and ends, before relaxing and in 2 cells of its face, in Rb, Se₂ at 0.9 Å, Sm₂ at 1.8 Å, Se₂ at 2.8 Å", "CdGeAs₂ ends, before relaxing and in one cell of its face, in CdGeAs₂, CdGeAs₂ at 2.2 Å", "the potential has no spin, and was given Y in place of Sm"], "other_endings": [], "bonding": "shortest distance across 2.44 Å (Ge–Se, the film's atom first); contacts within 1.17 times their covalent radii and 0.7 Å of both atoms' shortest: Ge–Se 0.7 per nm² at 2.44 Å, Cd–Se 0.7 per nm² at 2.71 Å, As–Sm 1.5 per nm² at 3.16–3.42 Å, As–Rb 3.6 per nm² at 3.28–3.96 Å, Cd–Rb 1.5 per nm² at 3.35–3.97 Å, Ge–Rb 0.7 per nm² at 3.66 Å", "structure": {"cell_A": [[-2.144, 8.005, 0.0], [-15.011, -8.005, 0.0], [0.0, 0.0, 56.0]], "symbols": "Rb Se Se Sm Sm Se Se Rb Rb Se Se Sm Sm Se Se Rb Rb Se Se Sm Sm Se Se Rb Rb Se Se Sm Sm Se Se Rb Rb Se Se Sm Sm Se Se Rb Rb Se Se Sm Sm Se Se Rb Rb Se Se Sm Sm Se Se Rb Rb Se Se Sm Sm Se Se Rb Rb Se Se Sm Sm Se Se Rb Rb Se Se Sm Sm Se Se Rb As Cd Ge As As Cd Ge As As Cd Ge As As Cd Ge As As Cd Ge As As Cd Ge As As Cd Ge As As Cd Ge As As Cd Ge As As Cd Ge As As Cd Ge As As Cd Ge As As Cd Ge As As Cd Ge As As Cd Ge As As Cd Ge As As Cd Ge As As Cd Ge As As Cd Ge As As Cd Ge As As Cd Ge As As Cd Ge As As Cd Ge As As Cd Ge As As Cd Ge As As Cd Ge As As Cd Ge As As Cd Ge As As Cd Ge As As Cd Ge As As Cd Ge As As Cd Ge As As Cd Ge As", "substrate_atoms": 80, "positions_from_the_learned_potential_A": [[-4.32, 5.47, 7.1], [-2.17, 7.81, 8.09], [-4.26, -0.14, 8.06], [-6.45, 1.18, 9.2], [-2.13, 1.24, 9.24], [-4.31, 3.11, 9.94], [-8.56, 3.05, 9.99], [-2.09, 5.62, 10.72], [-6.49, 5.64, 10.71], [-6.43, 0.22, 11.78], [-2.15, 0.21, 11.79], [-4.29, 1.99, 12.64], [-8.58, 1.99, 12.64], [-2.14, 3.76, 13.61], [-6.43, 3.76, 13.61], [-6.43, -1.72, 14.47], [-4.29, 6.28, 14.47], [-4.29, 0.8, 15.33], [-8.58, 0.8, 15.33], [-2.14, 2.57, 16.31], [-6.43, 2.57, 16.31], [-8.58, 4.33, 17.28], [-4.29, 4.33, 17.28], [-4.29, -1.15, 18.14], [-2.14, 6.86, 18.14], [-2.14, 1.38, 19.0], [-6.43, 1.38, 19.0], [-8.58, 3.11, 19.99], [-4.34, 3.1, 19.9], [-6.46, 4.84, 20.85], [-2.14, 4.87, 20.61], [-2.28, -0.61, 21.56], [-6.39, -0.49, 21.94], [-8.49, 2.06, 22.69], [-4.25, 2.05, 22.61], [-6.3, 3.92, 23.57], [-2.17, 3.93, 23.14], [-4.08, 5.57, 24.17], [-6.41, -2.54, 24.46], [-2.08, 0.61, 25.13], [-10.75, -2.53, 7.1], [-8.61, -0.2, 8.09], [-12.84, -0.14, 8.06], [-12.88, -6.83, 9.2], [-10.71, 1.24, 9.24], [-10.74, -4.89, 9.94], [-15.0, -4.95, 9.99], [-8.52, -2.39, 10.72], [-12.92, -2.37, 10.71], [-15.0, 0.22, 11.78], [-10.73, 0.21, 11.79], [-12.87, 1.99, 12.64], [-15.01, -6.01, 12.64], [-8.58, -4.25, 13.61], [-12.87, -4.25, 13.61], [-15.01, -1.72, 14.47], [-10.72, -1.72, 14.47], [-12.87, 0.8, 15.33], [-15.01, -7.2, 15.33], [-10.72, 2.57, 16.31], [-12.87, -5.44, 16.31], [-15.01, -3.67, 17.28], [-10.72, -3.67, 17.28], [-12.87, -1.15, 18.14], [-8.58, -1.15, 18.14], [-10.72, 1.38, 19.0], [-12.87, -6.63, 19.0], [-15.0, -4.93, 19.85], [-10.68, -4.93, 19.97], [-12.83, -3.23, 20.88], [-8.58, -3.19, 21.01], [-10.53, -0.66, 22.21], [-15.05, -0.66, 21.75], [-15.18, -6.19, 22.42], [-12.8, 1.85, 22.56], [-13.06, -4.61, 23.32], [-8.42, -4.3, 23.65], [-10.99, -3.28, 24.7], [-14.99, -2.89, 24.22], [-13.01, -0.34, 25.17], [-14.09, -6.06, 48.9], [-16.81, -0.42, 47.99], [-4.89, -1.93, 47.96], [-14.98, -2.31, 48.44], [-13.11, 0.43, 46.39], [-4.44, 4.76, 46.43], [-3.21, 0.82, 46.29], [-3.55, 7.21, 46.1], [-15.29, -2.09, 44.26], [-5.39, -1.89, 44.11], [-2.18, 7.43, 44.12], [-14.18, -6.33, 44.05], [-3.49, 7.02, 42.13], [-3.27, 0.78, 41.99], [-4.33, 4.77, 42.0], [-13.18, 0.58, 41.88], [-14.25, -6.1, 39.98], [-2.2, 7.44, 39.87], [-5.4, -1.9, 39.86], [-15.28, -2.32, 39.73], [-13.14, 0.35, 37.85], [-4.34, 4.78, 37.71], [-3.26, 0.77, 37.72], [-3.53, 7.25, 37.6], [-15.32, -2.1, 35.7], [-5.41, -1.9, 35.6], [-2.19, 7.44, 35.58], [-14.21, -6.33, 35.45], [-3.49, 7.02, 33.58], [-3.27, 0.78, 33.44], [-4.33, 4.77, 33.44], [-13.18, 0.58, 33.33], [-14.24, -6.11, 31.36], [-2.23, 7.41, 31.3], [-5.39, -1.9, 31.3], [-15.28, -2.33, 31.23], [-13.15, 0.42, 29.42], [-4.4, 4.67, 28.85], [-3.32, 0.7, 29.14], [-3.56, 7.17, 29.0], [-15.11, -1.89, 27.21], [-15.68, -4.45, 27.44], [-16.72, -0.21, 27.62], [-14.02, -6.23, 26.48], [-9.8, -0.72, 48.9], [-10.38, -3.09, 47.99], [-15.62, -4.59, 47.96], [-10.69, 3.02, 48.44], [-6.68, -2.24, 46.39], [-13.02, -5.91, 46.43], [-13.94, -1.85, 46.29], [-12.13, -3.47, 46.1], [-11.0, 3.25, 44.26], [-1.1, 3.44, 44.11], [-10.75, -3.25, 44.12], [-9.89, -0.99, 44.05], [-12.07, -3.66, 42.13], [-13.99, -1.89, 41.99], [-12.91, -5.9, 42.0], [-6.74, -2.09, 41.88], [-9.96, -0.76, 39.98], [-10.77, -3.23, 39.87], [-1.12, 3.43, 39.86], [-10.99, 3.01, 39.73], [-6.71, -2.32, 37.85], [-12.92, -5.9, 37.71], [-13.98, -1.9, 37.72], [-12.1, -3.43, 37.6], [-11.03, 3.24, 35.7], [-1.12, 3.44, 35.6], [-10.77, -3.24, 35.58], [-9.92, -0.99, 35.45], [-12.07, -3.66, 33.58], [-13.99, -1.89, 33.44], [-12.91, -5.9, 33.44], [-6.74, -2.09, 33.33], [-10.02, -0.8, 31.46], [-10.85, -3.28, 31.26], [-1.13, 3.42, 31.3], [-10.97, 3.09, 31.18], [-6.66, -2.29, 29.26], [-12.97, -5.85, 28.99], [-13.88, -1.89, 29.29], [-12.03, -3.42, 28.91], [-10.85, 3.33, 26.98], [-11.23, 0.82, 27.74], [-10.41, -2.9, 27.05], [-9.49, -0.74, 26.67], [-5.51, 4.62, 48.9], [-6.09, 2.24, 47.99], [-11.33, 0.74, 47.96], [-4.26, 0.36, 48.44], [-2.39, 3.09, 46.39], [-8.73, -0.57, 46.43], [-9.65, 3.49, 46.29], [-7.84, 1.87, 46.1], [-4.57, 0.58, 44.26], [-11.82, 0.78, 44.11], [-6.46, 2.09, 44.12], [-5.6, 4.34, 44.05], [-7.78, 1.68, 42.13], [-9.7, 3.44, 41.99], [-8.62, -0.57, 42.0], [-2.45, 3.24, 41.88], [-5.67, 4.57, 39.98], [-6.49, 2.1, 39.87], [-11.84, 0.77, 39.86], [-4.56, 0.34, 39.73], [-2.42, 3.02, 37.85], [-8.63, -0.56, 37.71], [-9.69, 3.44, 37.72], [-7.82, 1.91, 37.6], [-4.6, 0.57, 35.7], [-11.85, 0.77, 35.6], [-6.48, 2.1, 35.58], [-5.63, 4.35, 35.45], [-7.78, 1.68, 33.58], [-9.7, 3.44, 33.44], [-8.62, -0.57, 33.44], [-2.45, 3.24, 33.33], [-5.59, 4.64, 31.33], [-6.4, 2.18, 31.42], [-11.81, 0.85, 31.37], [-4.55, 0.35, 31.21], [-2.44, 2.97, 29.28], [-8.73, -0.69, 29.17], [-9.66, 3.48, 29.14], [-7.92, 1.81, 29.31], [-4.68, 0.49, 27.14], [-5.37, -2.13, 26.94], [-6.33, 2.16, 27.61], [-5.61, 4.07, 26.52]], "relaxed_positions_A": [[-4.32, 5.47, 7.1], [-2.17, 7.81, 8.09], [-4.26, -0.14, 8.06], [-6.45, 1.18, 9.2], [-2.13, 1.24, 9.24], [-4.31, 3.11, 9.94], [-8.56, 3.05, 9.99], [-2.09, 5.62, 10.72], [-6.49, 5.64, 10.71], [-6.43, 0.22, 11.78], [-2.15, 0.21, 11.79], [-4.29, 1.99, 12.64], [-8.58, 1.99, 12.64], [-2.14, 3.76, 13.61], [-6.43, 3.76, 13.61], [-6.43, -1.72, 14.47], [-4.29, 6.28, 14.47], [-4.29, 0.8, 15.33], [-8.58, 0.8, 15.33], [-2.14, 2.57, 16.31], [-6.43, 2.57, 16.31], [-8.58, 4.33, 17.28], [-4.29, 4.33, 17.28], [-4.29, -1.15, 18.14], [-2.14, 6.86, 18.14], [-2.14, 1.38, 19.0], [-6.43, 1.38, 19.0], [-8.59, 3.12, 20.02], [-4.34, 3.12, 19.94], [-6.47, 4.91, 20.88], [-2.15, 4.95, 20.68], [-2.3, -0.56, 21.58], [-6.41, -0.48, 21.99], [-8.51, 2.03, 22.75], [-4.28, 2.03, 22.68], [-6.34, 3.95, 23.62], [-2.2, 3.98, 23.24], [-4.15, 5.67, 24.22], [-6.45, -2.49, 24.57], [-2.09, 0.69, 25.2], [-10.75, -2.53, 7.1], [-8.61, -0.2, 8.09], [-12.84, -0.14, 8.06], [-12.88, -6.83, 9.2], [-10.71, 1.24, 9.24], [-10.74, -4.89, 9.94], [-15.0, -4.95, 9.99], [-8.52, -2.39, 10.72], [-12.92, -2.37, 10.71], [-15.0, 0.22, 11.78], [-10.73, 0.21, 11.79], [-12.87, 1.99, 12.64], [-15.01, -6.01, 12.64], [-8.58, -4.25, 13.61], [-12.87, -4.25, 13.61], [-15.01, -1.72, 14.47], [-10.72, -1.72, 14.47], [-12.87, 0.8, 15.33], [-15.01, -7.2, 15.33], [-10.72, 2.57, 16.31], [-12.87, -5.44, 16.31], [-15.01, -3.67, 17.28], [-10.72, -3.67, 17.28], [-12.87, -1.15, 18.14], [-8.58, -1.15, 18.14], [-10.72, 1.38, 19.0], [-12.87, -6.63, 19.0], [-15.01, -4.91, 19.89], [-10.69, -4.91, 19.99], [-12.84, -3.16, 20.94], [-8.58, -3.13, 21.05], [-10.57, -0.63, 22.16], [-15.06, -0.6, 21.77], [-15.21, -6.19, 22.52], [-12.81, 1.85, 22.63], [-13.07, -4.56, 23.4], [-8.45, -4.29, 23.7], [-11.02, -3.2, 24.83], [-14.98, -2.76, 24.28], [-13.0, -0.27, 25.27], [-14.09, -6.05, 49.0], [-16.8, -0.42, 48.09], [-4.89, -1.92, 48.06], [-14.97, -2.31, 48.54], [-13.11, 0.43, 46.49], [-4.43, 4.77, 46.53], [-3.21, 0.82, 46.39], [-3.54, 7.21, 46.2], [-15.29, -2.09, 44.36], [-5.38, -1.89, 44.21], [-2.17, 7.43, 44.22], [-14.18, -6.32, 44.15], [-3.48, 7.02, 42.23], [-3.27, 0.78, 42.09], [-4.33, 4.77, 42.1], [-13.17, 0.58, 41.98], [-14.24, -6.1, 40.08], [-2.19, 7.44, 39.97], [-5.4, -1.9, 39.96], [-15.28, -2.32, 39.83], [-13.13, 0.35, 37.95], [-4.34, 4.78, 37.81], [-3.25, 0.77, 37.82], [-3.52, 7.25, 37.7], [-15.32, -2.09, 35.8], [-5.41, -1.89, 35.69], [-2.18, 7.44, 35.68], [-14.2, -6.32, 35.55], [-3.48, 7.02, 33.67], [-3.27, 0.78, 33.54], [-4.33, 4.77, 33.54], [-13.17, 0.58, 33.42], [-14.23, -6.1, 31.46], [-2.2, 7.42, 31.41], [-5.4, -1.9, 31.4], [-15.26, -2.34, 31.31], [-13.14, 0.42, 29.48], [-4.44, 4.69, 29.03], [-3.32, 0.72, 29.22], [-3.57, 7.19, 29.11], [-15.12, -1.91, 27.26], [-15.66, -4.46, 27.56], [-16.74, -0.23, 27.7], [-14.0, -6.25, 26.6], [-9.8, -0.72, 49.0], [-10.37, -3.09, 48.09], [-15.61, -4.59, 48.06], [-10.68, 3.03, 48.54], [-6.67, -2.24, 46.49], [-13.01, -5.91, 46.53], [-13.93, -1.85, 46.39], [-12.12, -3.46, 46.2], [-11.0, 3.25, 44.36], [-1.1, 3.45, 44.21], [-10.75, -3.24, 44.22], [-9.89, -0.99, 44.15], [-12.06, -3.65, 42.23], [-13.99, -1.89, 42.09], [-12.9, -5.9, 42.1], [-6.74, -2.09, 41.98], [-9.96, -0.76, 40.08], [-10.77, -3.23, 39.97], [-1.11, 3.44, 39.96], [-10.99, 3.02, 39.83], [-6.7, -2.32, 37.95], [-12.92, -5.89, 37.81], [-13.98, -1.9, 37.82], [-12.1, -3.42, 37.7], [-11.03, 3.24, 35.8], [-1.12, 3.44, 35.69], [-10.76, -3.23, 35.68], [-9.91, -0.99, 35.55], [-12.06, -3.65, 33.67], [-13.99, -1.89, 33.54], [-12.9, -5.9, 33.54], [-6.74, -2.09, 33.42], [-10.01, -0.78, 31.56], [-10.83, -3.26, 31.37], [-1.13, 3.42, 31.4], [-10.96, 3.09, 31.26], [-6.61, -2.27, 29.34], [-12.94, -5.84, 29.1], [-13.89, -1.87, 29.35], [-12.02, -3.39, 29.01], [-10.84, 3.34, 27.09], [-11.17, 0.82, 27.85], [-10.4, -2.89, 27.17], [-9.45, -0.75, 26.81], [-5.51, 4.62, 49.0], [-6.08, 2.25, 48.09], [-11.32, 0.75, 48.06], [-4.25, 0.36, 48.54], [-2.39, 3.1, 46.49], [-8.72, -0.57, 46.53], [-9.64, 3.49, 46.39], [-7.83, 1.88, 46.2], [-4.57, 0.58, 44.36], [-11.82, 0.78, 44.21], [-6.46, 2.09, 44.22], [-5.6, 4.35, 44.15], [-7.77, 1.69, 42.23], [-9.7, 3.45, 42.09], [-8.62, -0.56, 42.1], [-2.45, 3.25, 41.98], [-5.67, 4.58, 40.08], [-6.48, 2.11, 39.97], [-11.83, 0.77, 39.96], [-4.55, 0.35, 39.83], [-2.41, 3.02, 37.95], [-8.63, -0.55, 37.81], [-9.69, 3.44, 37.82], [-7.81, 1.91, 37.7], [-4.59, 0.58, 35.8], [-11.84, 0.77, 35.69], [-6.47, 2.1, 35.68], [-5.63, 4.35, 35.55], [-7.77, 1.69, 33.67], [-9.7, 3.45, 33.54], [-8.62, -0.56, 33.54], [-2.45, 3.25, 33.42], [-5.62, 4.63, 31.46], [-6.38, 2.14, 31.51], [-11.81, 0.85, 31.46], [-4.52, 0.34, 31.3], [-2.44, 2.99, 29.37], [-8.68, -0.69, 29.3], [-9.65, 3.51, 29.24], [-7.91, 1.83, 29.38], [-4.66, 0.5, 27.23], [-5.29, -2.13, 27.0], [-6.27, 2.2, 27.76], [-5.5, 4.08, 26.66]], "largest_force_eV_per_A": 0.058}, "notes_on_the_results": {"warnings": ["RbSmSe₂'s bare levels, and so the dipole, are those of its partly filled plane, and may be far from a real surface's. So may the line-up, where the crystals hardly bond.", "The joined cell has rearranged, moving an atom of Rb in RbSmSe₂ by 2.3 Å, and another search could end elsewhere."]}, "run_times": ["structure search with the learned potential PET-MAD and D3 (212 atoms): 569 s on 16 vCPUs (AMD EPYC).", "r²SCAN+rVV10 potentials and edges of a bulk crystal in our DFT code, 2 runs (4 to 8 atoms): 5 to 8 s each on 16 vCPUs (AMD EPYC).", "HSE06 band edges of a bulk crystal in our DFT code (4 atoms): 21 s on 16 vCPUs (AMD EPYC).", "HSE06 band edges of a bulk crystal in our DFT code (8 atoms): 21 s on 16 vCPUs (AMD EPYC).", "r²SCAN+rVV10 relaxation of a slab in our DFT code, 3 runs (80 to 212 atoms): 274 to 1,369 s each on 16 vCPUs (AMD EPYC, Intel Xeon).", "r²SCAN+rVV10 single point of a slab in our DFT code (212 atoms): 709 s on 60 vCPUs (Intel Xeon).", "r²SCAN+rVV10 single point of a slab in our DFT code, 2 runs (80 to 132 atoms): 141 to 484 s each on 16 vCPUs (Intel Xeon)."]}